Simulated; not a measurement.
{"film": "amorphous Ga–Zn oxide (Ga:Zn = 5:1)", "defect": "an oxygen vacancy", "series": "Oxygen vacancies in amorphous Ga–Zn oxide (Ga:Zn = 5:1), from site to site", "method": "Plane-wave PAW DFT in our DFT code, at the one k-point (¼, ¼, ¼) and at the film's own fixed lattice. r²SCAN found the structures, with the middle of a smooth cutoff at 330 eV in the searches and then at 540 eV. HSE06, DD-PBE0 and HISS are single points at those structures, at 510 eV. DD-PBE0 has 1/ε∞ = 0.309 of exact exchange, by the film's calculated ε∞, and HISS is a double range-separated hybrid. An even number of electrons was relaxed without spin, and then tested for a lower magnetic state in r²SCAN, but in the hybrids only at saddles with a narrow gap. \"HSE06, relaxed\" is no single point, but has each structure converged again in HSE06. At each charge DFT relaxed starting structures about the site, and for a full shell that stayed there a learned potential proposed more. The lowest form at the site was taken, which needn't be the lowest in the cell. Where hops were searched, it then settled, step by step, into any lower minimum that it reaches with its electrons kept, either over less than 0.2 eV or, if that minimum is no hop away, by a way no higher than its lowest hop. Values are for the settled form unless they say otherwise. A vacancy lies at that O site of the perfect film which is left over when all O are matched to those by the least movement, so it can move while trapped electrons stay on some of the same metals. An ionised one often settles at another site, and its main level then includes that move. Annealing, which wasn't done, would let an ionised one find lower sites and the glass close up further about it, and so raise its levels. A hop moves an O or H by over 1.5 Å to another site, or changes what an H is bonded to. It keeps any trapped electrons at every minimum and saddle on its way, and in r²SCAN has a barrier back of at least 0.15 eV. Its barrier is r²SCAN's highest saddle over the start, with no zero-point energy or correction for images. Where it has several, those within 0.1 eV of that one were tested too, and some lower ones, as where its prefactor is large. Its rate adds the waiting time over any of them that lengthens the wait by a quarter or more in some method. An untested one may still be the slowest. A rate is along that one way, and counts no time in any minimum but the start. A hop's end may fall further. A single hop may be undone, so these aren't the activation energies of diffusion. Climbing-image nudged elastic bands (NEBs) ran towards the likeliest neighbouring minima. A saddle was sought at each hump, and any that converged was relaxed down both sides, until saddles, or NEBs with no hump, joined the two ends, or a few rounds had run. The lowest hops found are given, with each sort of end in turn. Rates are from harmonic transition-state theory with quantum modes and no thermal expansion, times Skodje and Truhlar's tunnelling factor for a parabolic barrier. A prefactor is one saddle's rate divided by exp(−barrier/kT), so it includes the zero-point energy, which the barrier leaves out. Every method's rate has r²SCAN's prefactor, in which any other mode within 15 cm⁻¹ of zero counts as 15. The modes are the whole cell's, at the lower cutoff. Structures and charges are r²SCAN's. In, Ga and Zn count as bonded to O within 2.65, 2.35 and 2.5 Å, and to H within 2.45, 2.2 and 2.25. A bond to O is broken or made if it passes that by 0.15 Å on both sides. Coordinates are in Å from the O, the vacant site, the H or the middle of two H.", "film's_making": "The film is modelled by 8 cubic, periodic and stoichiometric cells of 174 atoms, with no surface and no hydrogen of their own. A learned potential cooled each from a melt, at 10 K/ps from 1,900 to 700 K, at no pressure. r²SCAN relaxed the cells to zero pressure, though a cube keeps a shear stress of about 1 GPa, and aged them: it put a vacancy (neutral, and +2) or a proton at each O, or a hydride beside each metal atom, relaxed, undid that and relaxed again, and kept any form that was over 0.04 eV lower with no O–O or metal–metal bond. A wider search can still find lower ones. A sputtered or ALD film isn't made so, and its structure may differ.", "known_errors": "At 34 sites r²SCAN's search was repeated with twice the effort and another seed. Of their 50 lowest barriers, 37 stayed within 0.05 eV. The rest moved by a median of 24%, and three several-fold, mostly as the defect began in another form. At the full cutoff and with opposite finite differences, 12 hops' r²SCAN prefactors moved by 0.08 of a decade (root mean square; 20%), but the harmonic approximation itself wasn't tested. Converged again in cells eight times as large, in r²SCAN at the lower cutoff, 61 barriers moved by 0.10 eV (root mean square; 12% of their mean), and most where the defect rearranges the film widely. Nine more had saddles whose filled level lay over r²SCAN's conduction edge or within 0.3 eV of it, and at least four of those ionised. Even with their electrons kept at the defect, the nine fell by 25% on average (17% in HSE06 at those structures), and two by over 75%. At the same structures, 31 r²SCAN barriers differed in VASP by 0.05 eV (root mean square; 6%). Against the RPA at the same structures, 36 barriers of defects with H were on average 12% lower in r²SCAN, and 7 to 8% in HSE06 and DD-PBE0, while HISS's scattered by 12%. For 24 of bare vacancies, the root mean square difference was 5% in HSE06 and DD-PBE0, 10% in r²SCAN and 14% in HISS. ", "lab_check": "We found no measured barrier or rate that is known to be this defect's, so these values are unchecked. Models of films' anneals and transistors' drift that were built on like calculations have missed their tests against measurements.", "cell": {"atoms": "Ga60 Zn12 O102", "side_Å": 12.83, "film's_density_g/cm³": 5.2}, "site": "cell 5, site 133 (Ga2Zn), an O that was chosen at random, apart from its cell's others", "charges": [{"charge": "+2", "start": {"vacant_O_site_in_the_perfect_film,_which_isn't_the_chosen_one": {"its_metals_(and_how_many_O_each_has)": "Ga at 1.81 Å (4 O), Ga at 1.91 Å (5 O), Zn at 1.96 Å (4 O)", "Bader_charge_e": -1.3, "electron's_potential_energy_over_the_mean_at_O_eV": 0.25}}, "search": "18 relaxations at neighbouring places, 37 NEBs and 41 saddles", "hops": [{"hop": "the vacancy moves", "saddles_on_the_way": 2, "at_the_highest": "a rearrangement on the way", "film's_change": {"furthest_move": "O by 1.55 Å", "move_over_0.5_Å": "3 O, 1 Ga and 1 Zn", "bonds_broken": "3 Ga–O", "bonds_made": "2 Ga–O and 1 Zn–O"}, "saddle": {"its_unstable_mode_moves_most": "Ga", "moving_O's_metals": "Ga at 1.82 Å (4 O), Ga at 1.83 Å (4 O)", "atoms_within_3.5_Å_of_the_moving_O_xyz": "O 0.00 0.00 0.00; Ga 1.16 0.26 1.37; Ga 0.41 -0.59 -1.68; Ga -2.23 1.46 0.33; O 1.33 -2.17 -1.50; O -1.62 1.41 2.03; O 0.38 -0.30 2.97; O 1.94 1.94 1.25; O -2.81 0.51 -1.09; O -1.08 -0.76 -2.91; Ga -1.50 -0.22 2.86; O 1.33 0.42 -2.92; O 2.97 -0.28 1.68; O -2.46 -1.46 1.98", "imaginary_wavenumber_cm⁻¹": 89}, "end": {"metals_about_the_emptied_site": "Ga2Zn"}, "end_over_the_start_eV": {"r²SCAN": 0.21, "HSE06": 0.15, "DD-PBE0": 0.11, "HISS": 0.09, "HSE06, relaxed": 0.15}, "barrier_eV": {"r²SCAN": 0.39, "HSE06": 0.33, "DD-PBE0": 0.3, "HISS": 0.27, "HSE06, relaxed": 0.33}, "barrier's_range_across_methods": {"eV": 0.13, "percent_of_their_mean": 39}, "zero-point_change_eV": 0.02, "other_saddles_that_slow_it": [{"over_r²SCAN's_highest_eV": {"r²SCAN": -0.05, "HSE06": -0.02, "DD-PBE0": -0.02, "HISS": -0.02}, "imaginary_wavenumber_cm⁻¹": 84, "zero-point_change_eV": 0.01, "prefactor_THz": {"100 °C": 4.1, "250 °C": 4.6, "400 °C": 4.8}}], "rates": {"100 °C": {"prefactor_THz": 3.4, "log10_of_the_rate_per_second": {"r²SCAN": 7.2, "HSE06": 7.9, "DD-PBE0": 8.3, "HISS": 8.8, "HSE06, relaxed": 7.9}, "range_in_decades": 1.6}, "250 °C": {"prefactor_THz": 4.1, "log10_of_the_rate_per_second": {"r²SCAN": 8.7, "HSE06": 9.2, "DD-PBE0": 9.5, "HISS": 9.8, "HSE06, relaxed": 9.2}, "range_in_decades": 1.1}, "400 °C": {"prefactor_THz": 4.4, "log10_of_the_rate_per_second": {"r²SCAN": 9.6, "HSE06": 10.0, "DD-PBE0": 10.2, "HISS": 10.4, "HSE06, relaxed": 9.9}, "range_in_decades": 0.9}}, "notes": ["Its rates count the other saddle given too, while the barrier and the prefactor beside them are those of r²SCAN's highest alone. A height over it is from single points at both saddles, as the search left them, with spin tested only at a narrow gap. Relaxed HSE06 takes HSE06's."]}, {"hop": "the vacancy moves", "saddles_on_the_way": 2, "film's_change": {"furthest_move": "O by 2.56 Å", "move_over_0.5_Å": "5 O, 3 Zn and 1 Ga", "bonds_broken": "4 Ga–O and 3 Zn–O", "bonds_made": "2 Ga–O and 2 Zn–O"}, "saddle": {"its_unstable_mode_moves_most": "O", "moving_O's_metals": "Ga at 1.81 Å (4 O), Zn at 1.86 Å (3 O), Ga at 2.17 Å (5 O)", "atoms_within_3.5_Å_of_the_moving_O_xyz": "O 0.00 0.00 0.00; Ga 0.52 0.00 -1.73; Zn -1.32 -1.08 0.74; Ga 1.87 0.80 0.75; O 2.25 0.49 -1.07; O 0.77 2.22 1.03; Ga -1.01 2.55 0.45; O -1.08 0.36 -2.58; O 2.02 -0.51 2.02; O -1.00 -1.52 2.51; O -2.97 -1.38 -0.10; O -1.89 1.99 2.01; Ga 0.67 -1.16 3.13; O 0.84 -1.31 -3.10", "imaginary_wavenumber_cm⁻¹": 100}, "end": {"metals_about_the_emptied_site": "Ga2Zn2"}, "end_over_the_start_eV": {"r²SCAN": -0.16, "HSE06": -0.17, "DD-PBE0": -0.11, "HISS": -0.07, "HSE06, relaxed": -0.17}, "barrier_eV": {"r²SCAN": 0.85, "HSE06": 0.83, "DD-PBE0": 0.86, "HISS": 0.91, "HSE06, relaxed": 0.83}, "barrier's_range_across_methods": {"eV": 0.08, "percent_of_their_mean": 10}, "zero-point_change_eV": 0.0, "rates": {"100 °C": {"prefactor_THz": 7.9, "log10_of_the_rate_per_second": {"r²SCAN": 1.4, "HSE06": 1.7, "DD-PBE0": 1.2, "HISS": 0.6, "HSE06, relaxed": 1.7}, "range_in_decades": 1.1}, "250 °C": {"prefactor_THz": 8.3, "log10_of_the_rate_per_second": {"r²SCAN": 4.7, "HSE06": 4.9, "DD-PBE0": 4.6, "HISS": 4.1, "HSE06, relaxed": 4.9}, "range_in_decades": 0.8}, "400 °C": {"prefactor_THz": 8.6, "log10_of_the_rate_per_second": {"r²SCAN": 6.6, "HSE06": 6.7, "DD-PBE0": 6.5, "HISS": 6.1, "HSE06, relaxed": 6.7}, "range_in_decades": 0.6}}}, {"hop": "the vacancy moves", "saddles_on_the_way": 1, "film's_change": {"furthest_move": "O by 1.87 Å", "move_over_0.5_Å": "9 O, 1 Zn and 5 Ga", "bonds_broken": "4 Ga–O and 4 Zn–O", "bonds_made": "5 Ga–O and 1 Zn–O"}, "saddle": {"its_unstable_mode_moves_most": "O", "moving_O's_metals": "Ga at 1.79 Å (4 O), Zn at 1.95 Å (4 O)", "atoms_within_3.5_Å_of_the_moving_O_xyz": "O 0.00 0.00 0.00; Ga 0.21 -0.32 1.75; Zn -1.44 1.30 -0.20; Ga 0.34 0.34 -2.54; O -1.46 0.80 -2.22; Zn -0.44 -2.52 -1.13; O 1.45 1.72 -1.79; O 1.59 -1.43 2.12; Ga 2.57 1.66 -0.22; O -0.43 3.05 -0.01; O -1.10 -1.22 2.75; O 0.46 -1.43 -2.86; O -0.05 0.97 3.11; O 1.14 -3.16 -0.25; O -2.99 1.22 0.97; O -2.06 -2.77 0.35", "imaginary_wavenumber_cm⁻¹": 68}, "end": {"metals_about_the_emptied_site": "Ga3"}, "end_over_the_start_eV": {"r²SCAN": 0.17, "HSE06": 0.17, "DD-PBE0": 0.17, "HISS": 0.21, "HSE06, relaxed": 0.17}, "barrier_eV": {"r²SCAN": 0.87, "HSE06": 0.94, "DD-PBE0": 0.99, "HISS": 1.07, "HSE06, relaxed": 0.94}, "barrier's_range_across_methods": {"eV": 0.21, "percent_of_their_mean": 21}, "zero-point_change_eV": -0.05, "rates": {"100 °C": {"prefactor_THz": 32.0, "log10_of_the_rate_per_second": {"r²SCAN": 1.8, "HSE06": 0.8, "DD-PBE0": 0.2, "HISS": -1.0, "HSE06, relaxed": 0.8}, "range_in_decades": 2.8}, "250 °C": {"prefactor_THz": 27.0, "log10_of_the_rate_per_second": {"r²SCAN": 5.1, "HSE06": 4.4, "DD-PBE0": 3.9, "HISS": 3.1, "HSE06, relaxed": 4.4}, "range_in_decades": 2.0}, "400 °C": {"prefactor_THz": 25.0, "log10_of_the_rate_per_second": {"r²SCAN": 6.9, "HSE06": 6.4, "DD-PBE0": 6.0, "HISS": 5.4, "HSE06, relaxed": 6.4}, "range_in_decades": 1.5}}}]}, {"charge": "0", "start": {"vacant_O_site_in_the_perfect_film": {"its_metals_(and_how_many_O_each_has)": "Ga at 1.81 Å (4 O), Ga at 1.92 Å (5 O), Zn at 2.02 Å (4 O)", "Bader_charge_e": -1.32, "electron's_potential_energy_over_the_mean_at_O_eV": 0.44}, "trapped_electrons": {"of_the_highest_filled_level": "Ga with 3 O has 20% (and gains 0.68 e), Ga with 3 O has 16% (and gains 0.58 e)", "closest_of_those_metals": "Ga–Ga at 2.52 Å, against 3.54 in the perfect film"}}, "search": "12 relaxations at neighbouring places, 21 NEBs and 19 saddles", "ionising": "It can give electrons to the conduction band. In r²SCAN the lowest such way found has its top 1.12 eV over the start. That is only an upper bound, and has no rate, since the band lies well over its true edge at this k-point. That way is lower than any hop that was found at this charge, so in r²SCAN it would probably ionise first.", "hops": [{"hop": "the vacancy moves", "saddles_on_the_way": 3, "film's_change": {"furthest_move": "O by 1.84 Å", "move_over_0.5_Å": "4 O, 4 Ga and 2 Zn", "bonds_broken": "2 Ga–O and 1 Zn–O", "bonds_made": "6 Ga–O and 1 Zn–O"}, "saddle": {"its_unstable_mode_moves_most": "O", "moving_O's_metals": "Ga at 1.81 Å (4 O), Ga at 1.83 Å (4 O)", "atoms_within_3.5_Å_of_the_moving_O_xyz": "O 0.00 0.00 0.00; Ga 1.52 -0.97 0.08; Ga -1.02 1.20 -0.94; Ga -0.15 1.57 1.89; O -1.60 2.06 0.61; O 1.35 -2.39 1.25; Zn -0.20 -1.92 2.32; O -0.01 2.12 -2.17; O 1.67 -2.01 -1.55; O 3.17 -0.26 0.72; O -2.01 -2.12 1.71; O 2.64 0.45 -2.08; Zn 0.36 -1.66 -2.99; O -2.40 1.00 -2.29", "imaginary_wavenumber_cm⁻¹": 200}, "end": {"trapped_electrons": {"of_the_highest_filled_level": "Ga with 3 O has 26% (and gains 0.74 e), Zn with 3 O has 22% (and gains 0.44 e)", "closest_of_those_metals": "Ga–Zn at 2.48 Å, against 3.22 in the perfect film"}, "metals_about_the_emptied_site": "Ga2Zn"}, "end_over_the_start_eV": {"r²SCAN": 0.2, "HSE06": 0.33, "DD-PBE0": 0.45, "HISS": 0.65, "HSE06, relaxed": 0.32}, "barrier_eV": {"r²SCAN": 1.45, "HSE06": 1.83, "DD-PBE0": 2.17, "HISS": 2.58, "HSE06, relaxed": 1.84}, "barrier's_range_across_methods": {"eV": 1.13, "percent_of_their_mean": 57}, "zero-point_change_eV": -0.18, "rates": {"100 °C": {"prefactor_THz": 120000.0, "log10_of_the_rate_per_second": {"DD-PBE0": -12.2}}, "250 °C": {"prefactor_THz": 60000.0, "log10_of_the_rate_per_second": {"DD-PBE0": -4.1}}, "400 °C": {"prefactor_THz": 44000.0, "log10_of_the_rate_per_second": {"DD-PBE0": 0.4}}}, "notes": ["At the saddle, in r²SCAN, HSE06, HISS and relaxed HSE06, the highest filled level lies over the conduction edge or within 0.3 eV of it, so in a larger cell the band may take its electrons.", "Its prefactor is unusually large, as the modes are much softer at the saddle. The harmonic rate may be too high, or another of its saddles may limit it."]}]}], "note_on_the_runs": "A run of rough relaxations has up to four, with the time of all and the steps of the longest.", "run_times": ["rough r²SCAN relaxations of a search, in our DFT code, 9 runs (173 atoms): 496 to 934 s each on 4 vCPUs (AMD EPYC, Intel Xeon).", "rough r²SCAN bands, with their saddles and descents, in our DFT code, 56 runs (173 atoms): 145 to 7,490 s each on 4 vCPUs (AMD EPYC, Intel Xeon).", "rough r²SCAN bands, with their saddles and descents, in our DFT code, 2 runs (173 atoms): 231 to 297 s each on 8 vCPUs (AMD EPYC).", "r²SCAN saddle search and single point, in our DFT code, 4 runs (173 atoms): 400 to 852 s each on 8 vCPUs (AMD EPYC 9755).", "single points in HSE06, DD-PBE0, HISS, with the search for lower states, in our DFT code, 8 runs (173 atoms): 37 to 136 s each on one H100.", "HSE06 saddle search and single point, in our DFT code, 4 runs (173 atoms): 26 to 36 s each on one H100.", "r²SCAN relaxation and single point, in our DFT code, 5 runs (173 atoms): 264 to 390 s each on 8 vCPUs (AMD EPYC 9755).", "HSE06 relaxation and single point, in our DFT code, 4 runs (173 atoms): 20 to 28 s each on one H100.", "the whole cell's rough r²SCAN force constants, by finite differences, in our DFT code, 7 runs (173 atoms): 158 to 190 s each on one H100.", "single points in r²SCAN, HSE06, DD-PBE0, HISS, with the search for lower states, in our DFT code, 2 runs (173 atoms): 43 to 50 s each on one H100."]}